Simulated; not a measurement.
{"material": "F-43m AlP(110) on Pbcn CaNb₂O₆(010)", "family": "junctions of semiconductors and insulators", "design": {"substrate": "CaNb2O6", "film": "AlP", "fit": 1}, "method": "One abrupt interface between two stoichiometric slabs in vacuum, at 0 K, with the film strained to the substrate. Indices are on the axes of each space group's standard setting. Each crystal was relaxed beforehand in r²SCAN+rVV10 in VASP. The learned potential PET-MAD ranked its faces and endings, and with D3 chose the arrangement, and but for magnetic metals and some other magnets set the film's thinning and inner displacements and each slab's far face, which DFT holds as they are. r²SCAN+rVV10 in our DFT code (PAW, 480 eV, dipole correction) relaxed up to 6 Å on each side of the interface, and the same atoms of each slab alone, for up to three pairs of endings. The values are those of the pair with the highest work of separation less the cost of its two cuts, which is the potential's less what the bare slabs gain in DFT. Band edges are those of the unstrained bulk crystals in HSE06, plus any spin–orbit shift from r²SCAN in VASP, lined up by the atoms' potentials in each slab's middle, and followed to the interface along any field there.", "check_against_measurements": {"summary": "The valence offsets were compared with published measurements on 103 pairs, whatever face was measured, and the conduction offsets on 40, many of them derived from measured gaps. They were 0.91 and 0.93 eV off (root mean square). Half of the valence offsets were within 0.38 eV, but 19 missed by over 1 eV, and the worst by 3.9 eV. Sorted afterwards, those with a face that is said to be made neutral by a partly filled plane, or with a warning of a field, did no better than predicting no change, and those with a gap of over 6 eV were about 1.2 eV off. The work and the dipole are unchecked. About a fifth of the library was added after this comparison: most of its magnets, ordered alloys and semimetals, every crystal of over 24 atoms, and those with Pr, Nd or a noble gas.", "properties": {"valence offset": {"bar": "missed, with a mean error in a change of 0.92 eV, against a bar of 0.35 and 1.76 for predicting no change", "least_change_taken_as_resolved": "0.95 eV"}, "conduction offset": {"bar": "missed, with a mean error in a change of 0.70 eV, against a bar of 0.35 and 1.42 for predicting no change", "least_change_taken_as_resolved": "0.95 eV"}}}, "known_limit": "Our DFT code often warns that a k-mesh, which is shifted off Γ, lacks the crystal's symmetry. For 107 bulk crystals with that warning, the HSE06 gaps were within 0.1 eV of VASP's. Its effect on the slabs is untested.", "warnings": ["Only those faces of CaNb₂O₆ that have small cells were tried, so it may have one of lower energy.", "Nothing tests how far the two crystals would react in time, or whether this interface could be grown. Other faces, endings or oxygen contents can give very different values."], "substrate": {"formula": "CaNb2O6", "space_group": "Pbcn", "lattice_lengths_A": [14.981, 5.737, 5.206], "face": "(010)", "cells_in_the_ending": 1, "outer_planes_before_relaxing": "O₄, Nb₂O₂ at 0.5 Å, Ca₂ at 1.0 Å, Nb₂O₂ at 1.5 Å", "on_the_relaxed_bare_face": "each element's outermost atom lies at a depth of 0.0 Å for O, 1.0 Å for Ca and 1.0 Å for Nb", "hse06_gap_eV": 5.28, "r2scan_rvv10_gap_without_spin_orbit_coupling_eV": 4.18, "spin_orbit_coupling_included": true, "bare_ionisation_energy_eV": 8.64, "bare_electron_affinity_eV": 3.35}, "film": {"formula": "AlP", "space_group": "F-43m", "lattice_lengths_A": [5.464, 5.464, 5.464], "face": "(110)", "cells_in_the_ending": 1, "outer_planes_before_relaxing": "AlP, AlP at 1.9 Å", "on_the_relaxed_bare_face": "each element's outermost atom lies at a depth of 0.0 Å for P and 0.6 Å for Al", "note": "The lattice lengths are the unstrained crystal's, and the bare levels the strained film's.", "hse06_gap_eV": 2.27, "r2scan_rvv10_gap_without_spin_orbit_coupling_eV": 1.86, "spin_orbit_coupling_included": false, "bare_ionisation_energy_eV": 6.07, "bare_electron_affinity_eV": 3.81}, "fit": "4 cells of AlP(110) on 1 of CaNb₂O₆(010), with [001] along [001], in 78.0 Å² and 206 atoms; the film is strained by −3.1% and −4.7% in the plane and +2.8% along its normal", "values": {"valence_offset_eV": 3.68, "conduction_offset_eV": 0.66, "work_of_separation_J_per_m2": 1.29, "shortest_distance_across_A": 1.81, "interface_dipole_eV": 1.12, "alignment": "staggered (type II), with the lower conduction edge in CaNb₂O₆ and the higher valence edge in AlP"}, "standard_errors": {}, "definitions": {"valence_offset_eV": "The film's valence edge less the substrate's.", "conduction_offset_eV": "The film's conduction edge less the substrate's.", "work_of_separation_J_per_m2": "The energy to part the interface into two relaxed slabs, with the film still strained.", "shortest_distance_across_A": "The shortest distance between an atom of the substrate and one of the film.", "interface_dipole_eV": "How far joining raises the film's levels against the substrate's, from where a common vacuum level puts them."}, "search": ["the learned potential PET-MAD, with D3's dispersion, relaxed 32 placings, and has a work of separation of 1.34 J/m² for this one", "CaNb₂O₆ ends, before relaxing and in one cell of its face, in O₄, Nb₂O₂ at 0.5 Å, Ca₂ at 1.0 Å, Nb₂O₂ at 1.5 Å", "AlP ends, before relaxing and in one cell of its face, in AlP, AlP at 1.9 Å"], "other_endings": [], "bonding": "shortest distance across 1.81 Å (Al–O, the film's atom first); contacts within 1.17 times their covalent radii and 0.7 Å of both atoms' shortest: Al–O 5.1 per nm² at 1.81–1.83 Å, P–Nb 3.8 per nm² at 2.62–2.97 Å, P–Ca 1.3 per nm² at 2.76 Å", "structure": {"cell_A": [[5.206, 0.0, 0.0], [0.0, 14.981, 0.0], [0.0, 0.0, 53.76]], "symbols": "O O O O O O Nb Nb Ca Ca Nb Nb O O O O O O O O O O O O Nb Nb Ca Ca Nb Nb O O O O O O O O O O O O Nb Nb Ca Ca Nb Nb O O O O O O O O O O O O Nb Nb Ca Ca Nb Nb O O O O O O O O O O O O Nb Nb Ca Ca Nb Nb O O O O O O O O O O O O Nb Nb Ca Ca Nb Nb O O O O O O O O O O O O Nb Nb Ca Ca Nb Nb O O O O O O Al P Al P Al P Al P Al P Al P Al P Al P Al P Al P Al P Al P Al P Al P Al P Al P Al P Al P Al P Al P Al P Al P Al P Al P Al P Al P Al P Al P Al P Al P Al P Al P Al P Al P Al P Al P Al P Al P Al P Al P", "substrate_atoms": 126, "positions_from_the_learned_potential_A": [[2.27, 13.39, 7.31], [0.32, 1.59, 7.31], [3.01, 8.97, 7.55], [4.8, 6.01, 7.56], [4.85, 11.35, 7.75], [2.95, 3.64, 7.75], [1.14, 12.49, 8.34], [1.45, 2.49, 8.33], [1.3, 7.49, 8.32], [3.9, 14.98, 8.51], [3.77, 10.05, 8.73], [4.03, 4.93, 8.74], [2.17, 11.18, 9.25], [0.43, 3.8, 9.25], [0.38, 13.77, 9.35], [2.22, 1.21, 9.35], [0.05, 9.01, 9.4], [2.56, 5.98, 9.4], [5.18, 6.03, 10.25], [2.63, 8.95, 10.24], [4.76, 1.37, 10.38], [3.04, 13.61, 10.37], [3.14, 3.83, 10.65], [4.67, 11.15, 10.65], [1.46, 5.07, 10.96], [1.15, 9.91, 10.95], [1.3, 14.98, 11.16], [3.9, 7.49, 11.47], [4.15, 2.49, 11.63], [3.66, 12.5, 11.63], [0.61, 3.67, 11.99], [2.0, 11.31, 11.98], [2.09, 6.21, 12.17], [0.51, 8.78, 12.17], [2.68, 1.48, 12.34], [5.13, 13.5, 12.34], [2.54, 13.5, 13.11], [0.06, 1.48, 13.11], [3.09, 8.82, 13.27], [4.72, 6.16, 13.27], [4.56, 11.34, 13.52], [3.25, 3.64, 13.52], [1.04, 12.51, 13.8], [1.56, 2.47, 13.8], [1.3, 7.49, 14.01], [3.9, 0.0, 14.31], [3.64, 9.96, 14.52], [4.16, 5.02, 14.52], [1.96, 11.13, 14.8], [0.65, 3.85, 14.8], [0.49, 13.65, 15.05], [2.11, 1.33, 15.05], [5.15, 8.97, 15.2], [2.66, 6.01, 15.2], [0.06, 6.01, 15.98], [2.54, 8.97, 15.98], [4.72, 1.33, 16.13], [3.09, 13.65, 16.13], [3.25, 3.85, 16.38], [4.56, 11.13, 16.38], [1.56, 5.02, 16.67], [1.04, 9.96, 16.67], [1.3, 0.0, 16.88], [3.9, 7.49, 17.17], [4.16, 2.47, 17.39], [3.64, 12.51, 17.39], [0.65, 3.64, 17.67], [1.96, 11.34, 17.67], [2.11, 6.16, 17.92], [0.49, 8.82, 17.92], [2.66, 1.48, 18.07], [5.15, 13.5, 18.07], [2.54, 13.5, 18.85], [0.06, 1.48, 18.85], [3.09, 8.82, 19.0], [4.72, 6.16, 19.0], [4.56, 11.34, 19.25], [3.25, 3.64, 19.25], [1.04, 12.51, 19.54], [1.56, 2.47, 19.54], [1.3, 7.49, 19.75], [3.9, 0.0, 20.04], [3.64, 9.96, 20.26], [4.16, 5.02, 20.26], [1.96, 11.13, 20.54], [0.65, 3.85, 20.54], [0.49, 13.65, 20.79], [2.11, 1.33, 20.79], [5.15, 8.97, 20.94], [2.66, 6.01, 20.94], [0.0, 6.01, 21.77], [2.57, 8.95, 21.76], [4.63, 1.26, 21.95], [3.16, 13.7, 21.86], [3.2, 3.83, 22.15], [4.63, 11.14, 22.08], [1.53, 5.02, 22.36], [1.08, 9.96, 22.39], [1.33, 0.0, 22.53], [3.88, 7.49, 23.05], [4.03, 2.42, 23.16], [3.83, 12.58, 23.07], [0.56, 3.58, 23.32], [2.09, 11.36, 23.34], [2.01, 6.15, 23.66], [0.52, 8.82, 23.66], [2.47, 1.53, 23.93], [0.15, 13.47, 23.78], [2.77, 13.53, 24.57], [4.98, 1.57, 24.73], [3.21, 8.72, 25.08], [4.37, 6.35, 25.2], [4.82, 11.32, 24.86], [2.98, 3.77, 25.11], [1.35, 12.38, 25.17], [1.25, 2.77, 25.22], [1.28, 7.42, 25.48], [3.36, 0.33, 25.83], [4.04, 10.04, 25.97], [3.7, 5.1, 26.31], [2.36, 11.11, 26.04], [0.27, 4.09, 25.92], [1.06, 13.36, 26.71], [1.62, 1.75, 26.8], [0.49, 9.24, 26.62], [2.02, 5.7, 27.07], [2.82, 3.66, 45.81], [1.7, 1.79, 46.45], [0.64, 1.79, 44.34], [4.48, 3.66, 44.2], [3.21, 3.66, 42.23], [1.85, 1.79, 42.28], [0.63, 1.78, 40.27], [4.48, 3.66, 40.27], [3.23, 3.66, 38.29], [1.88, 1.79, 38.29], [0.63, 1.78, 36.3], [4.48, 3.66, 36.3], [3.23, 3.66, 34.32], [1.88, 1.79, 34.32], [0.64, 1.78, 32.32], [4.5, 3.65, 32.38], [3.31, 3.66, 30.37], [1.87, 1.84, 30.34], [0.64, 1.78, 28.33], [4.56, 3.75, 28.4], [2.82, 7.41, 45.81], [1.7, 5.53, 46.45], [0.64, 5.53, 44.34], [4.48, 7.4, 44.2], [3.21, 7.4, 42.23], [1.85, 5.53, 42.28], [0.63, 5.53, 40.27], [4.48, 7.4, 40.27], [3.23, 7.4, 38.29], [1.88, 5.53, 38.29], [0.63, 5.53, 36.3], [4.48, 7.4, 36.3], [3.23, 7.4, 34.32], [1.88, 5.53, 34.32], [0.61, 5.53, 32.36], [4.5, 7.42, 32.37], [3.31, 7.35, 30.35], [1.96, 5.51, 30.49], [0.87, 5.57, 28.47], [4.45, 7.22, 28.35], [2.82, 11.15, 45.81], [1.7, 9.28, 46.45], [0.64, 9.28, 44.34], [4.48, 11.15, 44.2], [3.21, 11.15, 42.23], [1.85, 9.28, 42.28], [0.63, 9.28, 40.27], [4.48, 11.15, 40.27], [3.23, 11.15, 38.29], [1.88, 9.28, 38.29], [0.63, 9.28, 36.3], [4.48, 11.15, 36.3], [3.23, 11.15, 34.32], [1.88, 9.28, 34.32], [0.65, 9.28, 32.29], [4.46, 11.14, 32.31], [3.14, 11.16, 30.33], [1.9, 9.21, 30.29], [0.42, 9.2, 28.44], [4.37, 11.13, 28.38], [2.82, 14.9, 45.81], [1.7, 13.02, 46.45], [0.64, 13.02, 44.34], [4.48, 14.89, 44.2], [3.21, 14.9, 42.23], [1.85, 13.02, 42.28], [0.63, 13.02, 40.27], [4.48, 14.89, 40.27], [3.23, 14.89, 38.29], [1.88, 13.02, 38.29], [0.63, 13.02, 36.3], [4.48, 14.89, 36.3], [3.23, 14.89, 34.32], [1.88, 13.02, 34.32], [0.6, 13.02, 32.31], [4.47, 14.9, 32.35], [3.19, 14.93, 30.37], [1.81, 13.05, 30.31], [0.43, 13.11, 28.37], [4.35, 0.01, 28.4]], "relaxed_positions_A": [[2.27, 13.39, 7.31], [0.32, 1.59, 7.31], [3.01, 8.97, 7.55], [4.8, 6.01, 7.56], [4.85, 11.35, 7.75], [2.95, 3.64, 7.75], [1.14, 12.49, 8.34], [1.45, 2.49, 8.33], [1.3, 7.49, 8.32], [3.9, 14.98, 8.51], [3.77, 10.05, 8.73], [4.03, 4.93, 8.74], [2.17, 11.18, 9.25], [0.43, 3.8, 9.25], [0.38, 13.77, 9.35], [2.22, 1.21, 9.35], [0.05, 9.01, 9.4], [2.56, 5.98, 9.4], [5.18, 6.03, 10.25], [2.63, 8.95, 10.24], [4.76, 1.37, 10.38], [3.04, 13.61, 10.37], [3.14, 3.83, 10.65], [4.67, 11.15, 10.65], [1.46, 5.07, 10.96], [1.15, 9.91, 10.95], [1.3, 14.98, 11.16], [3.9, 7.49, 11.47], [4.15, 2.49, 11.63], [3.66, 12.5, 11.63], [0.61, 3.67, 11.99], [2.0, 11.31, 11.98], [2.09, 6.21, 12.17], [0.51, 8.78, 12.17], [2.68, 1.48, 12.34], [5.13, 13.5, 12.34], [2.54, 13.5, 13.11], [0.06, 1.48, 13.11], [3.09, 8.82, 13.27], [4.72, 6.16, 13.27], [4.56, 11.34, 13.52], [3.25, 3.64, 13.52], [1.04, 12.51, 13.8], [1.56, 2.47, 13.8], [1.3, 7.49, 14.01], [3.9, 0.0, 14.31], [3.64, 9.96, 14.52], [4.16, 5.02, 14.52], [1.96, 11.13, 14.8], [0.65, 3.85, 14.8], [0.49, 13.65, 15.05], [2.11, 1.33, 15.05], [5.15, 8.97, 15.2], [2.66, 6.01, 15.2], [0.06, 6.01, 15.98], [2.54, 8.97, 15.98], [4.72, 1.33, 16.13], [3.09, 13.65, 16.13], [3.25, 3.85, 16.38], [4.56, 11.13, 16.38], [1.56, 5.02, 16.67], [1.04, 9.96, 16.67], [1.3, 0.0, 16.88], [3.9, 7.49, 17.17], [4.16, 2.47, 17.39], [3.64, 12.51, 17.39], [0.65, 3.64, 17.67], [1.96, 11.34, 17.67], [2.11, 6.16, 17.92], [0.49, 8.82, 17.92], [2.66, 1.48, 18.07], [5.15, 13.5, 18.07], [2.54, 13.5, 18.85], [0.06, 1.48, 18.85], [3.09, 8.82, 19.0], [4.72, 6.16, 19.0], [4.56, 11.34, 19.25], [3.25, 3.64, 19.25], [1.04, 12.51, 19.54], [1.56, 2.47, 19.54], [1.3, 7.49, 19.75], [3.9, 0.0, 20.04], [3.64, 9.96, 20.26], [4.16, 5.02, 20.26], [1.96, 11.13, 20.54], [0.65, 3.85, 20.54], [0.49, 13.65, 20.79], [2.11, 1.33, 20.79], [5.15, 8.97, 20.94], [2.66, 6.01, 20.94], [0.01, 6.01, 21.75], [2.57, 8.96, 21.75], [4.64, 1.28, 21.93], [3.14, 13.69, 21.83], [3.2, 3.84, 22.14], [4.63, 11.15, 22.07], [1.53, 5.01, 22.38], [1.07, 9.97, 22.4], [1.33, 0.01, 22.57], [3.88, 7.48, 23.09], [4.04, 2.41, 23.16], [3.81, 12.59, 23.06], [0.56, 3.6, 23.32], [2.09, 11.35, 23.33], [2.01, 6.16, 23.67], [0.51, 8.82, 23.67], [2.49, 1.53, 23.91], [0.12, 13.49, 23.76], [2.72, 13.54, 24.53], [5.01, 1.56, 24.69], [3.19, 8.72, 25.09], [4.41, 6.33, 25.19], [4.82, 11.33, 24.84], [2.97, 3.79, 25.11], [1.32, 12.39, 25.19], [1.28, 2.76, 25.24], [1.27, 7.42, 25.52], [3.39, 0.3, 25.82], [4.04, 10.04, 25.98], [3.71, 5.11, 26.34], [2.35, 11.13, 26.03], [0.27, 4.06, 25.92], [1.03, 13.39, 26.7], [1.64, 1.73, 26.8], [0.48, 9.26, 26.61], [2.01, 5.67, 27.05], [2.8, 3.65, 45.86], [1.68, 1.77, 46.5], [0.62, 1.77, 44.39], [4.46, 3.65, 44.25], [3.19, 3.65, 42.28], [1.83, 1.78, 42.33], [0.61, 1.77, 40.33], [4.46, 3.65, 40.33], [3.21, 3.65, 38.34], [1.86, 1.77, 38.34], [0.61, 1.77, 36.35], [4.46, 3.65, 36.35], [3.21, 3.65, 34.37], [1.86, 1.77, 34.37], [0.62, 1.77, 32.37], [4.48, 3.64, 32.41], [3.3, 3.65, 30.4], [1.85, 1.83, 30.36], [0.65, 1.75, 28.34], [4.54, 3.72, 28.4], [2.8, 7.39, 45.86], [1.68, 5.52, 46.5], [0.62, 5.52, 44.39], [4.46, 7.39, 44.25], [3.19, 7.39, 42.28], [1.83, 5.52, 42.33], [0.61, 5.52, 40.33], [4.46, 7.39, 40.33], [3.21, 7.39, 38.34], [1.86, 5.52, 38.34], [0.61, 5.52, 36.35], [4.46, 7.39, 36.35], [3.21, 7.39, 34.37], [1.86, 5.52, 34.37], [0.6, 5.52, 32.41], [4.48, 7.41, 32.4], [3.32, 7.33, 30.37], [1.94, 5.5, 30.5], [0.87, 5.54, 28.47], [4.43, 7.2, 28.32], [2.8, 11.14, 45.86], [1.68, 9.27, 46.5], [0.62, 9.26, 44.39], [4.46, 11.14, 44.25], [3.19, 11.14, 42.28], [1.83, 9.27, 42.33], [0.61, 9.26, 40.33], [4.46, 11.14, 40.33], [3.21, 11.14, 38.34], [1.86, 9.26, 38.34], [0.61, 9.26, 36.35], [4.46, 11.14, 36.35], [3.21, 11.14, 34.37], [1.86, 9.26, 34.37], [0.64, 9.27, 32.33], [4.44, 11.13, 32.34], [3.12, 11.14, 30.37], [1.87, 9.19, 30.29], [0.41, 9.2, 28.43], [4.33, 11.12, 28.39], [2.8, 14.88, 45.86], [1.68, 13.01, 46.5], [0.62, 13.01, 44.39], [4.46, 14.88, 44.25], [3.19, 14.88, 42.28], [1.83, 13.01, 42.33], [0.61, 13.01, 40.33], [4.46, 14.88, 40.33], [3.21, 14.88, 38.34], [1.86, 13.01, 38.34], [0.61, 13.01, 36.35], [4.46, 14.88, 36.35], [3.21, 14.88, 34.37], [1.86, 13.01, 34.37], [0.59, 13.01, 32.36], [4.44, 14.89, 32.38], [3.17, 14.91, 30.41], [1.78, 13.03, 30.32], [0.41, 13.12, 28.37], [4.31, 0.01, 28.41]], "largest_force_eV_per_A": 0.061}, "run_times": ["structure search with the learned potential PET-MAD and D3 (206 atoms): 506 s on 16 vCPUs (AMD EPYC).", "r²SCAN+rVV10 potentials and edges of a bulk crystal in our DFT code, 2 runs (2 to 36 atoms): 12 s each on 16 vCPUs (AMD EPYC).", "HSE06 band edges of a bulk crystal in our DFT code (36 atoms): 21 s on 60 vCPUs (AMD EPYC).", "HSE06 band edges of a bulk crystal in our DFT code (2 atoms): 4 s on 16 vCPUs (AMD EPYC).", "r²SCAN+rVV10 relaxation of a slab in our DFT code, 3 runs (80 to 206 atoms): 68 to 1,015 s each on 16 vCPUs (AMD EPYC).", "r²SCAN+rVV10 single point of a slab in our DFT code, 3 runs (80 to 206 atoms): 17 to 140 s each on 16 vCPUs (AMD EPYC)."]}